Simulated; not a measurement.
{"property": "local vibrational modes of a defect", "host": "bixbyite Sc₂O₃", "formula": "Sc2O3", "defect": "Al on a site of Sc paired with F on a site of O", "symbol": "Al_Sc–F_O", "charge": "+1", "space_group_of_the_host": "Ia-3", "series": ["Local modes of Al on a site of Sc paired with another defect, in bixbyite Sc₂O₃", "Local modes of Al_Sc–F_O in bixbyite Sc₂O₃, by charge", "Local modes of Al_Sc–F_O(+1) across hosts"], "method": "Every value is calculated by DFT, and not measured, in the plane-wave PAW program VASP 6.6.1, and is in the meta-GGA r²SCAN unless it's under another method's name. The cell has 80 sites, on the lattice of r²SCAN in our DFT code, with one mean-value k-point, a cutoff of 500 eV and the PAW files Al, F_GW_new, O_GW_new and Sc_sv_GW. Its charge has a uniform background, and its forces no correction for that. Each run began with a rough one in PBEsol, from neutral atoms, whose mismatch in charge can set off a BRMIX warning there. The form and spin that it starts from were the lowest at this charge in HSE06, in a search of many sites, shapes and spins in our DFT code, on an earlier build, in which this charge is stable for some Fermi levels. That leaves out states whose carrier spreads into the host's bands. Such a search misses a lower form in about 4% of cases. r²SCAN relaxed that start, and moved each light atom (Al#1 and F#2) by ±0.02 Å along three axes. The other force constants began as the perfect supercell's in r²SCAN, with guessed springs for new bonds. Those that a local mode needs were then calculated, by further moves along it, until at least 95% of it lay along calculated moves. That analysis is by our own code. To compare methods, the screened hybrid HSE06 and the GGAs PBEsol and RPBE were each set to relax the defect in that cell, and to move one light atom there along its stiffest axis. All keep that one lattice. Each method's own would change its values. There is no dispersion term, spin–orbit coupling, temperature or zero-point expansion of the lattice.", "lab_check": "For modes of heavier atoms, r²SCAN passed a check against 45 measured lines in semiconductors, with none in an oxide. It found no mode for one. Its harmonic values of the rest were 2.0% off on average and 9% at worst, and its changes between defects in one host were 8% off, with the right sign in 269 of the 270 that were over 3%. HSE06 was about 2% off, and PBEsol and RPBE 3 to 4% too low. Over both H and heavier atoms, 45 isotope shifts were 4.6% off. Most of the measured lines were read in abstracts, reviews and tables, and no mode in a gap of the host's bands was among them.", "known_error": "In 95 defects in oxides, nitrides and other crystals with wide gaps, a cell of about twice this size changed local modes by 0.5% on average and 2.6% at most, but for one that relaxed otherwise. A 2×2×2 k-mesh changed those of about 120 defects by 0.2% on average and 3% at most. Harder PAW files at 950 eV changed 115 defects' modes by 0.5% on average and 7% at most. Moving every atom changed three defects' by at most 0.2%. A mode near a band's edge can count as local in one cell and not in another, and one can be missed if it's weakly localised, above all in a gap, or if it lies mostly on a displaced neighbour. Under 1,000 cm⁻¹ HSE06's values, which come from its forces, are now and then rough. ", "definitions": "A local mode here lies outside the perfect crystal's phonon bands (over 1% above their top, or in a gap and 2.5% clear of them), and has at least 30% of its kinetic energy on the light atoms and their neighbours. The defect's other atoms may have modes of their own, which are given apart, and only where they were calculated and lie over 2% above the bands. The point group is that of the atoms within about 3 Å of the defect, to 0.05 Å. Modes that it makes degenerate are given as one, at their mean, since the cell's shape and its k-points can split them, and can lower the point group too. Wavenumbers are harmonic unless they're called anharmonic, and are for each element's commonest isotope. Whether a mode shows in infrared absorption or Raman scattering isn't calculated. A light atom's force constants and own wavenumbers are with every other atom held, along its three principal axes, and aren't lines of a spectrum. Its quartiles are those of the wavenumbers among which its kinetic energy along that axis is shared once all atoms move. Inside the host's bands these are rough, since they rest mostly on the perfect crystal's force constants, and are no sharp lines. A small v is a vacancy.", "structure_in_r²SCAN": {"shape": "One Al lies on a 6-fold site of Sc, with 5 O at 1.86 to 1.94 Å and 1 F at 2.25 Å. One F lies on a 4-fold site of O, with 3 Sc at 2.16 to 2.28 Å, 1 Al at 2.25 Å and 5 O at 2.60 to 2.76 Å. Those two atoms are 2.25 Å apart.", "point_group": "C1", "atoms_Å": {"Al#1": "0.000 0.000 0.000", "F#2": "0.889 -1.523 -1.390", "O#3": "-0.796 1.218 1.154", "O#4": "1.292 -0.931 1.105", "O#5": "1.330 1.045 -0.947", "O#6": "-1.184 0.682 -1.382", "O#7": "-1.231 -1.332 0.699", "Sc#8": "-0.009 -2.648 -3.006", "Sc#9": "2.569 -2.221 -0.071", "Sc#10": "2.169 -0.069 -2.592", "O#11": "1.441 -1.419 -4.015"}, "largest_force_left_eV/Å": 0.006}, "electrons_in_r²SCAN": {"net_spin_μB": 0, "least_gap_within_one_spin_at_the_k_point_eV": 4.68, "energies_of_other_net_spins_above_it_unrelaxed_eV": {"2 μB": 4.69}}, "top_of_the_host's_phonon_bands_in_r²SCAN": "703 cm⁻¹, from the force constants of a perfect cell of 160 sites. Those lack the long-range field of the longest longitudinal optical waves, which may lie higher, or in a gap. Without that field a gap among the optical bands can also close, and a mode in it then isn't listed.", "local_modes": "In r²SCAN none was found about Al#1 and F#2, whose motion is shared among the host's own modes, or only weakly localised.", "light_atoms_in_r²SCAN": [{"atom": "Al#1", "neighbours_Å": {"O#3": 1.857, "O#4": 1.938, "O#5": 1.939, "O#6": 1.943, "O#7": 1.944, "F#2": 2.245}, "principal_axes": [{"axis": "0.74 -0.44 -0.51", "force_constant_eV/Å²": 17.2, "own_wavenumber_cm⁻¹": 417, "quartiles_cm⁻¹": [260, 400, 480]}, {"axis": "0.04 -0.73 0.68", "force_constant_eV/Å²": 16.1, "own_wavenumber_cm⁻¹": 403, "quartiles_cm⁻¹": [330, 390, 460]}, {"axis": "0.67 0.53 0.52", "force_constant_eV/Å²": 12.6, "own_wavenumber_cm⁻¹": 356, "quartiles_cm⁻¹": [270, 310, 370]}]}, {"atom": "F#2", "neighbours_Å": {"Sc#8": 2.165, "Al#1": 2.245, "Sc#9": 2.246, "Sc#10": 2.28, "O#4": 2.595, "O#5": 2.643, "O#11": 2.685}, "principal_axes": [{"axis": "0.49 0.38 0.79", "force_constant_eV/Å²": 9.82, "own_wavenumber_cm⁻¹": 375, "quartiles_cm⁻¹": [300, 340, 430]}, {"axis": "0.45 0.66 -0.60", "force_constant_eV/Å²": 6.26, "own_wavenumber_cm⁻¹": 299, "quartiles_cm⁻¹": [260, 270, 280]}, {"axis": "0.75 -0.64 -0.16", "force_constant_eV/Å²": 2.69, "own_wavenumber_cm⁻¹": 196, "quartiles_cm⁻¹": [110, 110, 180]}]}], "own_wavenumber_of_Al#1_along_its_stiffest_axis": {"by_method_cm⁻¹": {"r²SCAN": 417, "HSE06": 423, "PBEsol": 401, "RPBE": 407}, "methods'_range_as_%_of_their_mean": 5.3}, "bonds_by_method_Å": {"Al#1–O#3": {"r²SCAN": 1.857, "HSE06": 1.846, "PBEsol": 1.869, "RPBE": 1.871}, "mean from F#2 to Sc#8 and Sc#9": {"r²SCAN": 2.206, "HSE06": 2.186, "PBEsol": 2.215, "RPBE": 2.22}}, "host_crystal": {"primitive_cell_Å": ["4.9169 4.9169 4.9169", "4.9169 -4.9169 -4.9169", "-4.9169 4.9169 -4.9169"], "supercell_matrices": {"80 sites": [[1, 0, 1], [0, 1, 1], [-1, -1, 0]]}}, "run_times": ["r²SCAN relaxation, force constants and local modes, in VASP, in the small cell (80 atoms): 3,977 s on 16 vCPUs (AMD EPYC).", "HSE06 relaxation and displacements, in VASP, in the small cell (80 atoms): 3,743 s on 32 vCPUs (AMD EPYC).", "PBEsol relaxation and displacements, in VASP, in the small cell (80 atoms): 277 s on 16 vCPUs (Intel Xeon).", "RPBE relaxation and displacements, in VASP, in the small cell (80 atoms): 581 s on 16 vCPUs (AMD EPYC).", "r²SCAN single point at another spin, in VASP, in the small cell (80 atoms): 448 s on 16 vCPUs (AMD EPYC)."]}